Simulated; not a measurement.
{"formula": "Ta5GaP2", "space_group": "I4/mcm", "property": "orbital make-up of the electronic states", "method": {"name": "r²SCAN, with Löwdin's projections of the states", "program": "our DFT code", "known_error": "In our tests on 61 crystals, our DFT code and VASP agreed within 0.05 eV on a centre and 1 point on a share nine times in ten, but another choice of orbitals often changes a share by 10 to 60% of itself, and typically moves a centre by 0.1 eV, or by 0.3 for an early metal's d and 0.7 for a metal's p."}, "notes": ["Our DFT code projects the states on free atoms' orbitals, made orthogonal by Löwdin's method, and our own script averages over energy, so counts and shares are approximate.", "A shell's centre is the mean energy of the middle 80% of its filled states, over all its element's atoms, and its marks are the means around their 10% and 90% points. Its count includes its share of the bonds, so a formally empty shell has one too.", "Energies are from the Fermi level, and states are counted down to −17 eV. A shell may have gaps between its marks, so its centre is a mean and needn't be a level. Weight in a distant band can pull a mark far out, and the centre too.", "Densities of states are of both spins, and are converged to about 5%, except beside narrow peaks and in dips. Those at the Fermi level are averaged over about 0.1 eV, so beside a steep edge they take in its tail.", "The rest of the states lies in shells that aren't named, such as most elements' outer s, or in no orbital, as between the atoms. Most metals' empty p shells aren't projected on, so their neighbours' counts and shares take in part of that weight.", "These states are calculated without spin–orbit coupling, which would split Ta 5d."], "structure": {"cell": {"a": 6.584, "c": 11.579}, "sites": [["Ta", "4c", 0, 0, 0], ["Ta", "16l", 0.1562, 0.6562, 0.1455], ["Ga", "4a", 0, 0, 0.25], ["P", "8h", 0.36, 0.86, 0]], "relaxed_in": "r²SCAN", "starting_structure": "a guess, made by putting other elements into another crystal's structure, and relaxing or resizing it with learned potentials"}, "values": {"filled_shells": {"Ta 5d": {"electrons_per_atom": 4.1, "centre_eV": -3.13, "lower_mark_eV": -7.5, "upper_mark_eV": -0.9}, "Ga 4s": {"electrons_per_atom": 1.1, "centre_eV": -7.97, "lower_mark_eV": -9.1, "upper_mark_eV": -5.2}, "Ga 4p": {"electrons_per_atom": 2.6, "centre_eV": -3.46, "lower_mark_eV": -6.4, "upper_mark_eV": -1.8}, "P 3p": {"electrons_per_atom": 3.5, "centre_eV": -5.82, "lower_mark_eV": -8.2, "upper_mark_eV": -2.7}}, "states_at_the_fermi_level_per_eV_per_atom": 0.43, "mean_states_per_eV_per_atom_in_ranges_from_the_fermi_level": {"−1.5 to 0 eV": 0.37, "−0.3 to 0 eV": 0.37, "0 to 0.3 eV": 0.48, "0 to 1.5 eV": 0.57}, "shares_at_the_fermi_level_percent": {"Ta 5d": 84, "P 3p": 6, "Ga 4p": 2, "the rest": 7}, "states_at_the_fermi_level_per_eV_per_atom_of_its_element": {"Ta 5d": 0.57, "Ga 4s": 0.006, "Ga 4p": 0.079, "P 3p": 0.11}}, "ground_state": {"method": "r²SCAN", "program": "our DFT code", "energy_above_hull_meV_per_atom": 13, "magnetic_order": "none"}, "notes_on_the_results": {"notes": ["Within 1.5 eV of the Fermi level the density of states, per eV and atom and averaged over about 0.1 eV, is highest (0.93) at the upper end of that range. Within 1.5 eV of the Fermi level it is lowest (0.23) at −0.70 eV."]}, "run_times": {"this_property": ["Our DFT code, r²SCAN single point with density of states (16 atoms, 6×6×6 k-mesh, 12×12×12 k-mesh for the density of states): 29 s on 16 vCPUs (AMD EPYC)."]}}